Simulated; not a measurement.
{"property": "how strain changes a point defect's energies", "host": "polar Hf0.5Zr0.5O2 with its cations ordered", "formula": "HfZrO4", "defect": "an interstitial H paired with an interstitial O", "symbol": "H_i–O_i", "method": "Plane-wave PAW DFT, in a supercell of 144 sites with one k-point away from Γ, Gaussian smearing of 0.01 eV and no symmetry, at 0 K and without vibrations, dispersion or spin–orbit coupling. Each charge starts from its own lowest site, structure and spin, which a search of many sites, rebonded shapes and random moves had found in r²SCAN and HSE06, without strain and with an older build. HSE06 relaxed the atoms to 0.005 eV/Å without strain, and to 0.01 at each strain of the series. DD-r²SCAN and r²SCAN each moved the atoms again, without strain. Each method has its own lattice and elastic constants, and its cutoff's middle is 510 eV in HSE06, 570 eV in DD-r²SCAN and 570 eV in r²SCAN. DD-r²SCAN is a dielectric-dependent global hybrid on r²SCAN, whose 20.5% of exact exchange is the inverse of r²SCAN's optical permittivity. Each relaxed cell was searched for lower electronic states. A strained one starts from the unstrained structure and magnetic order, so another form may come lower under strain. Dipoles come from the stress less the perfect supercell's, averaged over the defect's own symmetry. Charged formation energies have Kumagai and Oba's correction, with r²SCAN's static permittivity and its slope in the strain. Their dipoles take the band edge's own slope, in place of the program's estimated offset.", "known_error": "Against measurements, and as a share of their mean size, HSE06 missed the volumes of 12 dopants in Si, Ge, GaAs and diamond by 20% on average, the pressure shifts of 16 levels in Si, Ge, GaAs and InP by 19%, and the traceless dipoles of 6 defects in Si and diamond by 26%, with every clear sign right. Most of those levels' shifts are largely the band's own. No other host was checked, and so no oxide or nitride.", "definitions": "Strain and stress are positive in tension. The conventional cell's a lies along x and its b in the plane of x and y, and tensors are listed as xx, yy, zz, yz, xz and xy. The elastic dipole is minus the formation energy's slope in the strain, with the atoms' chemical potentials fixed. The relaxation volume is that energy's slope in the pressure, where 1 Å³ is 6.24 meV/GPa. It's the crystal's change of volume at a fixed number of sites. An atom's listed neighbours are only its nearest, and may leave out bonds that are over about a tenth longer. A charged defect's values depend on where its electrons go, and have the Fermi level tied to the valence band's top unless they name the conduction band. Where a strain splits either edge, dipoles and slopes take its mean, while the series takes the highest valence state and the lowest conduction one. Under biaxial strain the crystal is a film on the named plane with a free face, and under uniaxial stress a bar along the named direction with free sides, both by linear elasticity. The values hold only for the printed form and its copies under the host's symmetry. Any form on an unlike site or along an unlike bond wasn't strained, though it can lie close in energy and have slopes of the other sign.", "notes": ["By the search it can also take the charge +2, at which it wasn't strained."], "host_crystal": {"space_group": "Pc", "a_b_c_Å": {"HSE06": [5.256, 5.046, 5.072], "DD-r²SCAN": [5.242, 5.034, 5.059], "r²SCAN": [5.265, 5.051, 5.078]}, "β_in_HSE06_degrees": 90.2, "volume_per_atom_Å3": {"HSE06": 11.21, "DD-r²SCAN": 11.13, "r²SCAN": 11.25}, "bulk_modulus_GPa": {"HSE06": 215, "DD-r²SCAN": 227, "r²SCAN": 214}, "elastic_constants_in_HSE06_GPa": {"C11": 370, "C12": 141, "C13": 105, "C22": 415, "C23": 132, "C25": 3, "C33": 406, "C35": 3, "C44": 95, "C46": -2, "C55": 88, "C66": 130}, "band_gap_eV": {"HSE06": 5.63, "DD-r²SCAN": 6.36, "r²SCAN": 4.47}, "gap_under_pressure_meV_per_GPa": {"HSE06": 10.9, "DD-r²SCAN": 13.5, "r²SCAN": 13.0}, "dipole_to_add_per_unit_charge_for_the_conduction_band_in_HSE06_eV": [-0.3, 3.6, 4.3, 0.0, 0.6, 0.0]}, "states": [{"charge": 1, "net_spin_μB": 0, "structure_in_HSE06": {"point_group_within_0.1_Å": "1", "in_words": "One H lies between the sites, with 1 O at 0.96 Å. One O has 1 O at 1.42 Å, 1 Hf at 2.10 Å and 1 Zr at 2.16 Å, and lies 0.68 Å from a site of O, which in the perfect crystal has 3 neighbours at a mean 2.10 Å. One O has 1 O at 1.42 Å and 2 Zr at 2.09 to 2.13 Å, and lies 0.78 Å from a site of O, which in the perfect crystal has 3 neighbours at a mean 2.10 Å. The host's other largest moves are O by 0.33 Å.", "nearest_atoms_Å": ["O -0.74 0.47 -1.70", "O -0.67 0.02 -0.36", "H 1.40 -0.50 2.06", "O 0.69 0.01 1.66", "Zr -1.59 1.89 -0.31", "Hf -1.25 -0.98 -3.13", "Zr 1.20 -1.00 -0.43"]}, "Bader_charges_and_volumes_in_HSE06": "H +0.58 e and 1.6 Å³; O -0.71 e and 9.3 Å³; O -0.72 e and 9.6 Å³; the perfect host's Hf +2.78 e and 9.7 Å³; the perfect host's O -1.38 e and 11.9 Å³; the perfect host's Zr +2.74 e and 9.8 Å³", "elastic_dipole_eV": {"HSE06": [10.2, 7.4, 16.4, 6.0, 0.9, -1.0], "DD-r²SCAN": [9.9, 6.8, 16.0, 6.3, 1.1, -1.0], "r²SCAN": [9.6, 6.9, 15.9, 6.0, 1.1, -0.8]}, "relaxation_volume_Å3": {"HSE06": 8.6, "DD-r²SCAN": 7.9, "r²SCAN": 8.2}, "relaxation_volume_with_the_Fermi_level_at_the_conduction_band_Å3": {"HSE06": 10.3, "DD-r²SCAN": 10.0, "r²SCAN": 10.3}, "slopes_of_the_formation_energy": {"meV_per_%_of_biaxial_strain": {"(0 0 1)": {"HSE06": -80, "DD-r²SCAN": -70, "r²SCAN": -69}}, "meV_per_%_of_strain_under_uniaxial_stress": {"[1 0 0]": {"HSE06": -54, "DD-r²SCAN": -51, "r²SCAN": -48}}}}, {"charge": -1, "net_spin_μB": 0, "structure_in_HSE06": {"point_group_within_0.1_Å": "1", "in_words": "One H lies between the sites, with 1 O at 0.98 Å. One O lies between the sites, with 1 H at 0.98 Å, 1 Hf at 2.13 Å, 2 Zr at 2.22 to 2.35 Å and 4 O at 2.35 to 2.40 Å. One O lies between the sites, with 2 Hf at 2.05 to 2.06 Å, 1 Zr at 2.17 Å and 3 O at 2.35 to 2.42 Å. A site of O, which in the perfect crystal has 3 neighbours at a mean 2.11 Å, is empty, with 1 Hf at 2.00 Å, 1 Hf at 2.21 Å and 1 Zr at 2.29 Å from its middle. The host's other largest moves are O by 0.45 Å, O by 0.39 Å and O by 0.34 Å.", "nearest_atoms_Å": ["O -0.14 0.39 -0.54", "O 0.02 -0.79 1.49", "H 0.32 0.80 -1.29", "O 1.37 0.17 -2.39", "Hf 0.76 1.10 1.26", "Hf -1.92 -1.46 1.23", "Zr 0.31 -1.41 3.55", "Zr 0.40 -1.49 -1.59", "Zr -2.17 1.20 -1.40", "O -1.09 2.57 -0.29", "O -1.40 -0.47 -2.35", "O -1.62 -0.59 3.23", "O 1.26 0.38 3.20"]}, "Bader_charges_and_volumes_in_HSE06": "H +0.60 e and 1.2 Å³; O -1.32 e and 10.3 Å³; O -1.33 e and 10.8 Å³", "elastic_dipole_eV": {"HSE06": [9.4, 11.6, 17.6, 2.8, -1.7, 2.0], "DD-r²SCAN": [9.5, 12.0, 18.0, 2.9, -2.1, 2.1], "r²SCAN": [9.5, 11.8, 17.8, 2.6, -1.9, 1.9]}, "relaxation_volume_Å3": {"HSE06": 9.6, "DD-r²SCAN": 9.4, "r²SCAN": 9.8}, "relaxation_volume_with_the_Fermi_level_at_the_conduction_band_Å3": {"HSE06": 7.8, "DD-r²SCAN": 7.2, "r²SCAN": 7.7}, "slopes_of_the_formation_energy": {"meV_per_%_of_biaxial_strain": {"(0 0 1)": {"HSE06": -108, "DD-r²SCAN": -106, "r²SCAN": -106}}, "meV_per_%_of_strain_under_uniaxial_stress": {"[1 0 0]": {"HSE06": -31, "DD-r²SCAN": -27, "r²SCAN": -28}}}}, {"charge": -3, "net_spin_μB": 0, "structure_in_HSE06": {"point_group_within_0.1_Å": "1", "in_words": "One H lies between the sites, with 1 Zr at 1.93 Å, 1 Hf at 2.08 Å, 3 O at 2.09 to 2.22 Å and 1 Zr at 2.20 Å. One O lies between the sites, with 2 Zr at 2.04 to 2.09 Å, 1 Hf at 2.08 Å, 3 O at 2.30 to 2.39 Å and 1 H at 2.39 Å. One O has 1 Hf at 2.05 Å, 1 Zr at 2.11 Å, 1 Hf at 2.22 Å, 3 O at 2.30 to 2.42 Å, 1 H at 2.39 Å and 1 Zr at 2.41 Å, and lies 0.89 Å from a site of O, which in the perfect crystal has 3 neighbours at a mean 2.10 Å. In all, the count of empty sites is 0, and that of guests and atoms off their own sites 4. The host's other largest moves are O by 0.45 Å, O by 0.36 Å, Zr by 0.33 Å and O by 0.30 Å.", "nearest_atoms_Å": ["O -1.08 -0.71 -0.02", "O -0.35 0.29 -1.96", "O 0.70 -0.48 1.86", "H 0.70 0.88 0.10", "Zr 0.91 -0.98 -0.35", "Hf -1.15 -1.17 -3.16", "Hf 1.36 1.46 1.99", "Hf -1.23 -1.21 2.00", "O -0.23 2.63 0.78", "Zr -1.39 1.31 -0.44", "O 2.16 0.29 -1.47", "Hf 1.30 1.36 -3.00", "O -2.02 0.67 1.64", "O 0.51 -0.15 -4.12", "O -0.11 -2.75 0.78", "O 0.13 2.66 -1.80"]}, "Bader_charges_and_volumes_in_HSE06": "H -0.54 e and 5.4 Å³; O -1.30 e and 9.7 Å³; O -1.34 e and 10.5 Å³", "elastic_dipole_eV": {"HSE06": [3.0, 19.4, 24.0, 3.5, -4.6, -2.0], "DD-r²SCAN": [3.1, 20.0, 25.2, 3.4, -4.9, -1.9], "r²SCAN": [3.1, 19.1, 24.6, 3.3, -4.8, -1.7]}, "relaxation_volume_Å3": {"HSE06": 11.1, "DD-r²SCAN": 11.2, "r²SCAN": 11.4}, "relaxation_volume_with_the_Fermi_level_at_the_conduction_band_Å3": {"HSE06": 5.8, "DD-r²SCAN": 4.7, "r²SCAN": 5.2}, "slopes_of_the_formation_energy": {"meV_per_%_of_biaxial_strain": {"(0 0 1)": {"HSE06": -84, "DD-r²SCAN": -80, "r²SCAN": -74}}, "meV_per_%_of_strain_under_uniaxial_stress": {"[1 0 0]": {"HSE06": 66, "DD-r²SCAN": 74, "r²SCAN": 70}}}}], "levels": [{"transition": "(+1/-1)", "above_the_valence_band_eV": {"HSE06": 1.99, "DD-r²SCAN": 2.28, "r²SCAN": 1.14}, "growth_of_its_distance_from_the_valence_band_meV_per_GPa": {"HSE06": 3, "DD-r²SCAN": 5, "r²SCAN": 5}, "growth_of_its_distance_from_the_conduction_band_meV_per_GPa": {"HSE06": 8, "DD-r²SCAN": 9, "r²SCAN": 8}}, {"transition": "(-1/-3)", "above_the_valence_band_eV": {"HSE06": 4.22, "DD-r²SCAN": 4.58, "r²SCAN": 3.37}, "growth_of_its_distance_from_the_valence_band_meV_per_GPa": {"HSE06": 5, "DD-r²SCAN": 6, "r²SCAN": 5}, "growth_of_its_distance_from_the_conduction_band_meV_per_GPa": {"HSE06": 6, "DD-r²SCAN": 8, "r²SCAN": 8}}], "agreement_of_the_methods": "Each of the defect's volumes and slopes has 3 methods. Of the 16 that aren't close to zero, they agree on every sign, and their range is a median 11% of the largest size. They agree on the order of the charges' volumes.", "series_in_HSE06": {"hydrostatic_pressure": {"volume_change_%": [-1.5, 0.0, 1.5], "pressure_GPa": [3.38, 0.0, -3.06], "band_gap_eV": [5.668, 5.627, 5.598], "charge_+1": {"change_in_formation_energy_meV": [169, 0, -176], "the_same_at_the_conduction_band_meV": [211, 0, -205], "mean_distance_from_H_to_its_1_nearest_O_Å": [0.964, 0.964, 0.964], "mean_distance_from_O_to_its_1_nearest_O_Å": [1.414, 1.416, 1.418]}, "charge_-1": {"change_in_formation_energy_meV": [190, 0, -188], "mean_distance_from_H_to_its_1_nearest_O_Å": [0.978, 0.976, 0.975], "mean_distance_from_O_to_its_1_nearest_H_Å": [0.978, 0.976, 0.975], "mean_distance_from_O_to_its_2_nearest_Hf_Å": [2.053, 2.058, 2.062]}, "charge_-3": {"change_in_formation_energy_meV": [220, 0, -211], "mean_distance_from_H_to_its_1_nearest_Zr_Å": [1.924, 1.928, 1.933], "mean_distance_from_O_to_its_2_nearest_Zr_Å": [2.062, 2.063, 2.065], "mean_distance_from_O_to_its_2_nearest_Hf_Å": [2.133, 2.139, 2.146]}, "(+1/-1)_above_the_valence_band_eV": [2.0, 1.99, 1.984], "(-1/-3)_above_the_valence_band_eV": [4.235, 4.22, 4.208]}, "biaxial_strain_on_(0 0 1)": {"strain_%": [-2.0, -1.0, 0.0, 1.0, 2.0], "stress_GPa": [-10.21, -4.89, 0.0, 4.36, 8.01], "volume_change_per_unit_strain": 1.42, "band_gap_eV": [5.648, 5.638, 5.627, 5.625, 5.643], "rise_of_the_valence_top_beyond_its_mean_slope_meV": [0, -1, 0, -4, -19], "charge_+1": {"change_in_formation_energy_meV": [159, 80, 0, -82, -167], "the_same_at_the_conduction_band_meV": [181, 91, 0, -84, -151], "mean_distance_from_H_to_its_1_nearest_O_Å": [0.964, 0.964, 0.964, 0.964, 0.964], "mean_distance_from_O_to_its_1_nearest_O_Å": [1.414, 1.415, 1.416, 1.417, 1.42]}, "charge_-1": {"change_in_formation_energy_meV": [146, 92, 0, -113, -228], "mean_distance_from_H_to_its_1_nearest_O_Å": [0.981, 0.978, 0.976, 0.975, 0.972], "mean_distance_from_O_to_its_1_nearest_H_Å": [0.981, 0.978, 0.976, 0.975, 0.972], "mean_distance_from_O_to_its_2_nearest_Hf_Å": [2.032, 2.044, 2.058, 2.072, 2.088]}, "charge_-3": {"change_in_formation_energy_meV": [92, 67, 0, -93, -224], "mean_distance_from_H_to_its_1_nearest_Zr_Å": [1.91, 1.918, 1.928, 1.941, 1.972], "mean_distance_from_O_to_its_2_nearest_Zr_Å": [2.051, 2.057, 2.063, 2.071, 2.082], "mean_distance_from_O_to_its_2_nearest_Hf_Å": [2.122, 2.13, 2.139, 2.148, 2.156]}, "(+1/-1)_above_the_valence_band_eV": [1.983, 1.996, 1.99, 1.974, 1.959], "(-1/-3)_above_the_valence_band_eV": [4.192, 4.207, 4.22, 4.229, 4.222]}, "uniaxial_stress_along_[1 0 0]": {"strain_%": [-1.0, 0.0, 1.0], "stress_GPa": [-3.24, 0.0, 2.98], "volume_change_per_unit_strain": 0.55, "band_gap_eV": [5.607, 5.627, 5.648], "charge_+1": {"change_in_formation_energy_meV": [56, 0, -52], "the_same_at_the_conduction_band_meV": [36, 0, -31], "mean_distance_from_H_to_its_1_nearest_O_Å": [0.964, 0.964, 0.965], "mean_distance_from_O_to_its_1_nearest_O_Å": [1.415, 1.416, 1.416]}, "charge_-1": {"change_in_formation_energy_meV": [23, 0, -36], "mean_distance_from_H_to_its_1_nearest_O_Å": [0.979, 0.976, 0.974], "mean_distance_from_O_to_its_1_nearest_H_Å": [0.979, 0.976, 0.974], "mean_distance_from_O_to_its_2_nearest_Hf_Å": [2.053, 2.058, 2.063]}, "charge_-3": {"change_in_formation_energy_meV": [-78, 0, 58], "mean_distance_from_H_to_its_1_nearest_Zr_Å": [1.933, 1.928, 1.924], "mean_distance_from_O_to_its_2_nearest_Zr_Å": [2.062, 2.063, 2.065], "mean_distance_from_O_to_its_2_nearest_Hf_Å": [2.134, 2.139, 2.145]}, "(+1/-1)_above_the_valence_band_eV": [1.973, 1.99, 1.998], "(-1/-3)_above_the_valence_band_eV": [4.169, 4.22, 4.266]}}, "run_times": ["HSE06 relaxation and search for lower states of the perfect supercell, in the DFT code (144 atoms): 38 s on one H100.", "HSE06 relaxation and search for lower states, in the DFT code (146 atoms): 49 s on one H100.", "HSE06 relaxations and searches for lower states under strain of the perfect supercell, in the DFT code, 2 runs (144 atoms): 71 to 140 s each on one H200.", "HSE06 relaxations and searches for lower states under strain of the perfect supercell, in the DFT code (144 atoms): 72 s on one H100.", "HSE06 relaxations and searches for lower states under strain, in the DFT code (146 atoms): 267 s on one H100.", "HSE06 relaxation and search for lower states, in the DFT code, 2 runs (146 atoms): 43 to 45 s each on one H200.", "HSE06 relaxations and searches for lower states under strain, in the DFT code, 2 runs (146 atoms): 258 to 264 s each on one H200.", "DD-r²SCAN relaxation and search for lower states of the perfect supercell, in the DFT code (144 atoms): 51 s on one H100.", "DD-r²SCAN relaxation and search for lower states, in the DFT code, 3 runs (146 atoms): 48 to 57 s each on one H200.", "r²SCAN relaxation and search for lower states of the perfect supercell, in the DFT code (144 atoms): 185 s on 8 vCPUs (AMD EPYC).", "r²SCAN relaxation and search for lower states, in the DFT code, 3 runs (146 atoms): 197 to 324 s each on 8 vCPUs (AMD EPYC)."]}